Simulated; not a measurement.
{"formula": "LuCm3V4O16", "space_group": "C222", "property": "Bader charges", "method": {"name": "r²SCAN, with Bader's analysis of the density", "program": "our DFT code", "known_error": "In our tests on over 100 crystals, our DFT code's and VASP's mean charges of an element differed by 0.01 e in the median, and by about 0.3 e at most, in perchlorates, where our DFT code's match a calculation with all the electrons."}, "notes": ["A Bader charge is not an oxidation state: in a salt it's usually smaller, and in an alloy it also counts how the atoms share the space.", "Our own script averages the atoms' charges, and gives any maximum of the density on a bond between two like atoms of a non-metal or metalloid to those atoms.", "The values leave out spin–orbit coupling.", "The remaining notes are on the crystal's structure and ground state.", "Nearly all the compounds of Cm from which the hull is built are copies of like elements' compounds, so a missing competing phase is likelier than usual.", "The gap in r²SCAN is typically 20 to 30% too narrow, by our tests.", "With spin–orbit coupling a gap in r²SCAN is usually too narrow, so it needn't be nearer the real one than the gap without.", "r²SCAN can choose the wrong magnetic order, or give one to a crystal that really has none."], "caution": "The crystal's structure or ground state is in some doubt; see the notes after the results.", "values": {"mean_charges_e": {"Lu": 2.3, "Cm": 2.23, "V": 2.26, "O": -1.13}, "mean_basin_volumes_Å3": {"Lu": 11.8, "Cm": 16.3, "V": 7.5, "O": 15.1}}, "structure": {"cell": {"a": 6.365, "b": 10.205, "c": 10.245}, "sites": [["Lu", "2a", 0, 0, 0], ["Cm", "2c", 0.5, 0, 0.5], ["Cm", "4k", 0.25, 0.25, 0.246], ["V", "2b", 0, 0.5, 0], ["V", "2d", 0, 0, 0.5], ["V", "4k", 0.25, 0.25, 0.7587], ["O", "8l", 0.0816, 0.1557, 0.8495], ["O", "8l", 0.0816, 0.3407, 0.6654], ["O", "8l", 0.1705, 0.0916, 0.4092], ["O", "8l", 0.1755, 0.4107, 0.0895]], "relaxed_in": "r²SCAN", "starting_structure": "a guess, made by putting other elements into another crystal's structure, with its cell estimated from like compounds, by learned potentials and a fit to DFT's volumes"}, "ground_state": {"method": "r²SCAN", "program": "our DFT code", "energy_above_hull_meV_per_atom": 6, "magnetic_order": "ferrimagnetic", "kind_of_order_is_decided_in_this_method": false}, "notes_on_the_results": {"notes": ["The remaining notes are on the crystal's structure and ground state.", "The magnetic order is undecided, since the lowest states are too close to rank with confidence."]}, "run_times": {"this_property": ["Our DFT code, r²SCAN single point with Bader charges (24 atoms, 120 k-points, spin-polarised): 2.3 min on 16 vCPUs (Intel Xeon)."]}}